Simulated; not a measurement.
{"formula": "MgRh3Al2", "space_group": "P-3m1", "property": "orbital make-up of the electronic states", "method": {"name": "r²SCAN, with Löwdin's projections of the states", "program": "our DFT code", "known_error": "In our tests on 61 crystals, our DFT code and VASP agreed within 0.05 eV on a centre and 1 point on a share nine times in ten, but another choice of orbitals often changes a share by 10 to 60% of itself, and typically moves a centre by 0.1 eV, or by 0.3 for an early metal's d and 0.7 for a metal's p."}, "notes": ["Our DFT code projects the states on free atoms' orbitals, made orthogonal by Löwdin's method, and our own script averages over energy, so counts and shares are approximate.", "A shell's centre is the mean energy of the middle 80% of its filled states, over all its element's atoms, and its marks are the means around their 10% and 90% points. Its count includes its share of the bonds, so a formally empty shell has one too.", "Energies are from the Fermi level, and states are counted down to −12 eV, or −17 for Al 3p. A shell may have gaps between its marks, so its centre is a mean and needn't be a level. Weight in a distant band can pull a mark far out, and the centre too.", "Densities of states are of both spins, and are converged to about 5%, except beside narrow peaks and in dips. Those at the Fermi level are averaged over about 0.1 eV, so beside a steep edge they take in its tail.", "The rest of the states lies in shells that aren't named, such as most elements' outer s, or in no orbital, as between the atoms. Most metals' empty p shells aren't projected on, so their neighbours' counts and shares take in part of that weight."], "values": {"filled_shells": {"Rh 4d": {"electrons_per_atom": 8.6, "centre_eV": -2.65, "lower_mark_eV": -4.7, "upper_mark_eV": -1.2}, "Al 3p": {"electrons_per_atom": 2.2, "centre_eV": -3.8, "lower_mark_eV": -6.7, "upper_mark_eV": -1.1}}, "states_at_the_fermi_level_per_eV_per_atom": 0.21, "mean_states_per_eV_per_atom_in_ranges_from_the_fermi_level": {"−1.5 to 0 eV": 0.65, "−0.3 to 0 eV": 0.22, "0 to 0.3 eV": 0.18, "0 to 1.5 eV": 0.28}, "shares_at_the_fermi_level_percent": {"Rh 4d": 67, "Al 3p": 19, "the rest": 14}, "states_at_the_fermi_level_per_eV_per_atom_of_its_element": {"Rh 4d": 0.28, "Al 3p": 0.12}}, "structure": {"cell": {"a": 4.249, "c": 10.415}, "sites": [["Mg", "2d", "1/3", "2/3", 0.1679], ["Rh", "2c", 0, 0, 0.2575], ["Rh", "2d", "1/3", "2/3", 0.4223], ["Rh", "2d", "1/3", "2/3", 0.9157], ["Al", "1a", 0, 0, 0], ["Al", "1b", 0, 0, 0.5], ["Al", "2d", "1/3", "2/3", 0.6684]], "relaxed_in": "r²SCAN", "starting_structure": "a guess, made by putting other elements into another crystal's structure, and relaxing or resizing it with learned potentials"}, "ground_state": {"method": "r²SCAN", "program": "our DFT code", "energy_above_hull_meV_per_atom": 0, "magnetic_order": "none"}, "notes_on_the_results": {"notes": ["Within 1.5 eV of the Fermi level the density of states, per eV and atom and averaged over about 0.1 eV, is highest (1.46) at the lower end of that range. Within 1.5 eV of the Fermi level it is lowest (0.13) at +0.45 eV."]}, "run_times": {"this_property": ["Our DFT code, r²SCAN single point with density of states (12 atoms, 400 k-points, 2,268-point k-mesh for the density of states): 18 s on 16 vCPUs (AMD EPYC)."]}}